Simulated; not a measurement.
{"reaction": "RhCp(CO)2 + CH3OH → Rh(CH3O)(CO)2 + CpH", "what": "Protolysis in the gas: the CH3O of CH3OH takes the place of Cp on Rh, and that leaves with its H.", "abbreviations": {"CpH": "cyclopentadiene, C5H6", "Cp": "cyclopentadienyl, C5H5"}, "about": "One reaction of two uncharged molecules in the gas. The first is a precursor for atomic layer or chemical vapour deposition, a fragment of one or the product of its earlier exchanges, and the other a co-reactant, etchant, by-product or radical that it may meet. Such reactions run where doses overlap, and are only analogues of those on a surface. The reaction was listed by rule, so the same pair may react faster in another way, and its molecules may never have been made. Each is taken as a monomer, though some, such as BH3 and many of Al's, dimerise. Formulas show which atoms are joined, and no multiple bonds.", "method": {"program": "PySCF 2.15.1, in Gaussian basis sets with density fitting. Elements beyond Kr have scalar-relativistic core potentials, and lighter ones no relativity.", "search": "The learned potential OrbMol-v2 searched each molecule's shapes, conformers and spins. It sought the path from random guesses with the bonds half made, and by drawing the free molecules together, and followed each saddle down on both sides. Isomers of one complex are taken to interconvert freely.", "structures": "The lowest few forms of each molecule and the lowest path's saddles were relaxed in ωB97X-D3(BJ), in def2-TZVP with def2-SVP on C and H. So were that path's intermediates, and the reactants' complex and the deepest one where the potential binds them by over 34 kJ/mol, in one whole spin. That functional also gave the harmonic vibrations (by finite differences), the dipoles, the Mayer bond orders and the Hirshfeld charges, whose free atoms are spherical, spin-restricted Hartree–Fock ones.", "energies": "Single points on those structures in def2-TZVPD, with no counterpoise correction. ωB97M-V is the main method, and each molecule has the spin that is lowest in it. Open shells are unrestricted, and so is a singlet saddle, pair's complex or molecule with a partly filled d shell, where ωB97X-D3(BJ) finds that lower. Those states were tested for stability only in that functional, from which the others start. The d⁰ molecules of Cr, Ru and Os were tested too, unless a doubt says otherwise, but are taken as open shells only where all four functionals prefer that by 8 kJ/mol or more, since exact exchange favours it. Other singlet molecules are restricted and untested. r²SCAN has no exact exchange, and usually puts barriers too low. Spin–orbit coupling is left out, but for the levels of free O, OH and halogen atoms, which are from separate first-order PBE0 runs in our DFT code.", "CCSD(T)": "On restricted Hartree–Fock orbitals with a frozen core, in def2-TZVPP, plus MP2's change on going to def2-QZVPP. It isn't extrapolated to a complete basis. Transition metals' outer s and p shells, and the d shells of Ga to Br and In to I, are correlated in these valence bases with no counterpoise correction, which overbinds their saddles and complexes (by up to 26 kJ/mol, or 39%, in a few tests in MP2).", "thermal_terms": "Ideal gases at 1 bar, of rigid rotors with unscaled harmonic vibrations, each in one conformer. The entropy of modes under about 100 cm⁻¹ is damped by Grimme's formula. All the methods share these terms.", "rates": "Transition-state theory from the free reactants over each saddle, with Eckart's tunnelling. That is in series with their meeting, as hard spheres 5 Å across, and with the products' parting, by detailed balance with such a meeting (or for a single product, with its falling apart at kT/h). They're forward rates, in the limit of high pressure, with any complex in a steady state. An error of 10 kJ/mol changes one eightfold at 300 °C. The shared entropies' error can be tenfold too, and isn't in the spread."}, "known_errors": ["Against measurements on small molecules, ωB97M-V missed three of our five marks. Its reaction enthalpies are off by 7 kJ/mol on average (8%) in 27 cases with no transition metal, which passed, and by 20 (24%) in 14 with one, which missed. Its 16 rates of abstraction are off threefold on average, which passed. Its 12 other rates are off twentyfold, and their changes between like cases by 106%, which missed. The worst are its only two of transition metals: Ti(NMe2)4 with NH3 is ten million times too slow, for no known reason, and Fe(CO)4 with H2, which changes spin, 20,000 times too fast. Its 20 activation energies are off by 7 kJ/mol (42%), which missed. In that order CCSD(T), which lacks that Ti case, is off by 6%, 16%, elevenfold, eightfold and 21%. Four more cases have no calculated rate. Nearly all the rates are of silanes and germanes, and none is of Mo, W, Ru, Rh or Ir, nor of an exchange between centres, a silylation, an addition to an oxo or a transfer of O.", "In 47 random cases with a rate, most of them small, a separate search from other random starts gave one over ten times higher in 1 (2%), by 300,000 times, and over ten times lower in 2.", "DFT refines only the potential's lowest saddle for a stage, unless that fails. "], "molecules": {"RhCp(CO)2": {"spin": "singlet", "reacting_bonds": ["Rh–C 2.23 Å, order 0.39; summed over that group's 5 donor atoms, 1.68"], "charges_e": ["Rh +0.21"], "dipole_D": 2.34, "symmetry_number": 1}, "CH3OH": {"spin": "singlet", "reacting_bonds": ["H–O 0.96 Å, order 0.98"], "dipole_D": 1.78, "symmetry_number": 1}, "Rh(CH3O)(CO)2": {"search": "This form is from a further search, which started from a like molecule's form. It's 20 kJ/mol under the first search's in ωB97M-V, from which the path was sought.", "spin": "singlet", "reacting_bonds": ["Rh–O 1.98 Å, order 0.59"], "charges_e": ["Rh +0.22"], "dipole_D": 2.17, "symmetry_number": 1}, "CpH": {"spin": "singlet", "reacting_bonds": ["H–C 1.11 Å, order 0.92"], "dipole_D": 0.49, "symmetry_number": 2}}, "reaction_enthalpy_at_298_K_kJ_mol": {"ωB97M-V": 155.4, "PW6B95-D3(BJ)": 157.2, "PBE0-D3(BJ)": 155.3, "r²SCAN-D4": 145.1, "CCSD(T)": 164.0, "range": "18.9 kJ/mol, 12% of their mean size", "signs": "agree"}, "of_which_zero_point_kJ_mol": -5.9, "reaction_entropy_at_298_K_J_mol_K": 0.3, "ωB97M-V_reaction_free_energy_at_1_bar_kJ_mol": {"100 °C": 155.0, "200 °C": 154.7, "300 °C": 154.3, "400 °C": 153.9}, "paths": [{"whole_spin": "singlet", "tries": 192, "path": "The lowest found. A lower one may exist.", "stages": [{"saddle_between": "the reactants' complex and the products' complex, by descents on the potential, whose saddle is like this one", "imaginary_mode_cm-1": "706i", "enthalpy_over_the_free_reactants_at_298_K_kJ_mol": {"ωB97M-V": 104.7, "PW6B95-D3(BJ)": 109.4, "PBE0-D3(BJ)": 94.0, "r²SCAN-D4": 75.8, "range": "33.6 kJ/mol, 35% of their mean size", "signs": "agree"}, "of_which_zero_point_kJ_mol": -7.9, "entropy_at_298_K_J_mol_K": -168.4, "parting": ["Rh–C 2.38 Å, order 0.30; summed over that group's 5 donor atoms, 0.64", "H–O 1.40 Å, order 0.24"], "forming": ["Rh–O 2.03 Å, order 0.48", "H–C 1.25 Å, order 0.64"], "charge_on_the_first_reactants_atoms_e": 0.13, "structure_Å": "Rh 0.00 0.00 0.00; C 1.04 1.31 -2.75; H 1.92 1.66 -3.31; C -0.21 0.89 -3.40; H -0.26 0.37 -4.36; C -1.25 1.12 -2.55; H -2.30 0.84 -2.71; C -0.75 1.80 -1.36; H -1.37 2.36 -0.66; C 0.63 1.97 -1.51; H 1.29 2.55 -0.86; C 0.26 -1.47 1.11; O 0.43 -2.38 1.79; C -1.09 0.82 1.26; O -1.77 1.31 2.03; C 0.93 -2.09 -1.94; H 1.76 -2.42 -2.58; H 0.02 -2.02 -2.56; H 0.76 -2.88 -1.18; O 1.26 -0.86 -1.34; H 1.34 0.21 -2.24"}], "lowest_complexes_found": [{"what": "the products' complex", "enthalpy_over_the_free_reactants_at_298_K_kJ_mol": {"ωB97M-V": 76.2, "PW6B95-D3(BJ)": 83.2, "PBE0-D3(BJ)": 77.4, "r²SCAN-D4": 58.2, "range": "25.0 kJ/mol, 34% of their mean size", "signs": "agree"}, "entropy_at_298_K_J_mol_K": -159.3, "parting": ["Rh–C 2.33 Å, order 0.34; summed over that group's 5 donor atoms, 0.70", "H–O 4.61 Å, order 0.00"], "forming": ["Rh–O 1.96 Å, order 0.60", "H–C 1.10 Å, order 0.92"], "charge_on_the_first_reactants_atoms_e": 0.28}]}], "rates": {"°C": [100, 200, 300, 400], "log10_rate_constant_cm3_per_molecule_and_s": {"ωB97M-V": [-31.2, -26.9, -24.6, -23.1], "PW6B95-D3(BJ)": [-31.5, -27.4, -25.1, -23.5], "PBE0-D3(BJ)": [-31.2, -26.6, -23.9, -22.3], "r²SCAN-D4": [-29.8, -25.4, -22.6, -21.0], "range": [1.7, 2.0, 2.5, 2.5]}, "ωB97M-V_log10_chance_per_collision": [-21.8, -17.6, -15.4, -13.9], "ωB97M-V_limited_at_300_°C_by": "a saddle", "ωB97M-V_tunnelling_factor_at_the_highest_saddle": [1.0, 1.0, 1.0, 1.0]}, "run_times": ["search over shapes, conformers and spins, with the learned potential OrbMol-v2, 4 runs (6 to 15 atoms): 12 to 73 s each on 4 vCPUs (AMD EPYC, Intel Xeon).", "ωB97X-D3(BJ) relaxations and vibrations, and single points in four functionals, in PySCF, 2 runs (10 to 15 atoms): 391 to 1,182 s each on 8 vCPUs (AMD EPYC).", "ωB97X-D3(BJ) relaxations and vibrations, and single points in four functionals, in PySCF, 2 runs (6 to 11 atoms): 31 to 154 s each on 4 vCPUs (AMD EPYC).", "search for a reaction's path, with the learned potential OrbMol-v2, 3 runs (21 atoms): 749 to 991 s each on 16 vCPUs (AMD EPYC).", "ωB97X-D3(BJ) saddle search and vibrations, and single points in four functionals, in PySCF (21 atoms): 2,359 s on 8 vCPUs (Intel Xeon).", "ωB97X-D3(BJ) relaxation of a complex, its vibrations, and single points in four functionals, in PySCF (21 atoms): 2,906 s on 8 vCPUs (Intel Xeon).", "CCSD(T) in a triple-zeta basis, and MP2 in that and a quadruple-zeta one, in PySCF (15 atoms): 4,717 s on 32 vCPUs (Intel Xeon).", "CCSD(T) in a triple-zeta basis, and MP2 in that and a quadruple-zeta one, in PySCF (6 atoms): 21 s on 4 vCPUs (AMD EPYC).", "ωB97X-D3(BJ) relaxations and vibrations, and single points in four functionals, in PySCF (10 atoms): 296 s on 16 vCPUs (AMD EPYC).", "CCSD(T) in a triple-zeta basis, and MP2 in that and a quadruple-zeta one, in PySCF (10 atoms): 1,536 s on 16 vCPUs (AMD EPYC).", "CCSD(T) in a triple-zeta basis, and MP2 in that and a quadruple-zeta one, in PySCF (11 atoms): 295 s on 8 vCPUs (AMD EPYC)."]}